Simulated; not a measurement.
{"formula": "SrYSi3", "space_group": "Cmcm", "property": "Bader charges", "method": {"name": "r²SCAN, with Bader's analysis of the density", "program": "our DFT code", "known_error": "In our tests on over 100 crystals, our DFT code's and VASP's mean charges of an element differed by 0.01 e in the median, and by about 0.3 e at most, in perchlorates, where our DFT code's match a calculation with all the electrons."}, "notes": ["Sites are numbered by element in the order of the structure's list, and are given only where an element's atoms differ by 0.05 e or more.", "A Bader charge is not an oxidation state: in a salt it's usually smaller, and in an alloy it also counts how the atoms share the space.", "Our own script averages the atoms' charges, and gives any maximum of the density on a bond between two like atoms of a non-metal or metalloid to those atoms.", "Electrons between the atoms, as in an electride, count as an atom's unless the density has a maximum there."], "structure": {"cell": {"a": 4.264, "b": 25.331, "c": 4.136}, "sites": [["Sr", "4c", 0, 0.2003, 0.25], ["Y", "4c", 0, 0.9341, 0.25], ["Si", "4c", 0, 0.3407, 0.25], ["Si", "4c", 0, 0.5204, 0.25], ["Si", "4c", 0, 0.6118, 0.25]], "relaxed_in": "r²SCAN", "starting_structure": "a guess, made by putting other elements into a known structure and scaling its cell"}, "values": {"mean_charges_e": {"Sr": 1.2, "Y": 1.63, "Si": -0.94}, "charges_of_unlike_sites_e": {"Si1": -1.15, "Si2": -0.84, "Si3": -0.84}, "mean_basin_volumes_Å3": {"Sr": 21.1, "Y": 16.6, "Si": 24.7}}, "ground_state": {"method": "r²SCAN", "program": "our DFT code", "energy_above_hull_meV_per_atom": 109, "magnetic_order": "none"}, "run_times": {"this_property": ["Our DFT code, r²SCAN single point with Bader charges (10 atoms, 384 k-points): 51 s on 4 vCPUs (Intel Xeon)."]}}